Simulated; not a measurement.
{"material": "amorphous Si₅₀Sc₂₇La₂₃ oxide", "family": "silicate, aluminate and oxynitride glasses", "design": {"Al": 0, "Mg": 0, "Sr": 0, "La": 23, "Y": 0, "Sc": 27, "Ta": 0, "Ti": 0, "nitrogen": 0}, "nominal_atomic_percent": {"Si": 18.18, "Sc": 9.82, "La": 8.36, "O": 63.64}, "method": "One small cell of this glass, which a learned potential quenched from the melt. r²SCAN in the DFT code relaxed the atoms without spin, in a cell whose volume the potential had set, and HSE06 was run on the result. A gap lies between a cell's highest filled and lowest empty levels at Γ, so tail and defect states count. The formation energy is from the elements' crystals and O₂ and N₂ molecules, with no correction. The quench is many orders of magnitude faster than any real melt's, and the glass has no hydrogen or pores, so a deposited film may be denser or lighter. This composition may crystallise or unmix when it is really melted.", "check_against_measurements": "None of these values has been checked against measurements.", "atoms_in_the_cell": {"La": 6, "O": 49, "Sc": 8, "Si": 14}, "shows_crystalline_order": false, "formation_energy_ev_per_atom": -3.302, "r2scan_gap_ev": 4.558, "hse06_gap_ev": 5.821, "relaxation": {"converged": true, "steps": 10, "energy_change_ev": -0.148, "largest_force_left_ev_per_angstrom": 0.017}, "structure_from_the_learned_potential": {"cubic_cell_side_angstrom": 10.215, "positions_angstrom": {"La": [[8.236, 4.762, 8.719], [0.516, 3.05, 2.315], [8.129, 0.336, 3.63], [4.607, 5.706, 2.54], [7.119, 1.298, 9.73], [4.704, 1.915, 4.238]], "O": [[0.873, 6.94, 9.368], [1.852, 5.028, 5.627], [3.296, 1.146, 6.283], [8.522, 3.751, 2.598], [1.085, 2.562, 6.643], [6.06, 3.725, 3.085], [2.793, 3.278, 8.662], [4.252, 0.804, 1.859], [4.115, 3.359, 1.132], [2.174, 7.37, 6.552], [4.705, 3.44, 5.956], [8.374, 0.283, 6.26], [3.324, 9.606, 3.707], [4.246, 5.804, 6.945], [8.911, 6.126, 4.631], [7.035, 3.634, 0.37], [6.06, 8.729, 9.974], [7.715, 8.381, 5.138], [7.363, 8.63, 7.813], [0.74, 7.676, 3.926], [8.497, 9.466, 10.073], [9.78, 8.241, 6.855], [2.247, 2.219, 4.16], [5.88, 9.884, 3.475], [7.337, 2.267, 5.113], [9.959, 4.976, 6.956], [9.95, 3.631, 4.678], [3.464, 8.388, 9.306], [5.467, 4.014, 8.343], [6.883, 4.984, 6.331], [8.67, 7.969, 2.756], [3.685, 6.392, 4.427], [6.625, 6.342, 3.528], [0.146, 6.097, 1.677], [4.435, 8.288, 1.68], [2.452, 5.401, 0.738], [7.965, 6.789, 9.649], [2.052, 1.748, 0.677], [4.561, 1.399, 9.607], [10.199, 0.747, 2.586], [0.815, 8.677, 1.641], [9.607, 1.856, 0.07], [4.895, 6.326, 0.115], [7.139, 1.592, 1.927], [0.253, 4.35, 9.933], [8.299, 2.495, 7.766], [0.935, 0.208, 5.301], [1.08, 0.095, 8.911], [6.106, 1.243, 7.292]], "Sc": [[7.862, 4.305, 4.526], [0.309, 6.758, 5.777], [4.281, 2.166, 7.712], [3.901, 4.598, 9.723], [1.708, 8.44, 8.367], [0.099, 0.041, 0.465], [1.396, 9.673, 3.529], [1.008, 2.325, 9.067]], "Si": [[7.554, 8.3, 9.422], [0.954, 5.752, 0.222], [0.583, 3.994, 5.986], [7.521, 1.661, 6.628], [7.139, 3.231, 1.928], [5.393, 4.628, 6.821], [0.038, 7.509, 2.448], [4.65, 7.934, 0.044], [3.067, 6.182, 5.876], [7.87, 7.19, 4.002], [3.693, 1.838, 0.702], [1.863, 1.481, 5.589], [8.35, 8.896, 6.587], [4.528, 9.592, 2.658]]}}, "structure_relaxed_by_dft": {"cubic_cell_side_angstrom": 10.215, "positions_angstrom": {"La": [[8.233, 4.763, 8.764], [0.505, 3.032, 2.217], [8.137, 0.337, 3.645], [4.653, 5.711, 2.495], [7.088, 1.29, 9.723], [4.671, 1.845, 4.305]], "O": [[0.89, 7.012, 9.389], [1.846, 4.995, 5.624], [3.232, 1.121, 6.333], [8.502, 3.715, 2.625], [1.058, 2.566, 6.662], [6.037, 3.717, 3.09], [2.806, 3.244, 8.665], [4.27, 0.849, 1.877], [4.139, 3.387, 1.081], [2.169, 7.339, 6.528], [4.674, 3.409, 5.966], [8.395, 0.283, 6.283], [3.344, 9.639, 3.712], [4.249, 5.789, 6.889], [8.902, 6.115, 4.613], [7.043, 3.61, 0.387], [6.06, 8.761, 9.973], [7.758, 8.384, 5.147], [7.374, 8.631, 7.828], [0.733, 7.708, 3.964], [8.489, 9.483, 10.079], [9.791, 8.23, 6.892], [2.234, 2.164, 4.168], [5.89, 9.846, 3.439], [7.351, 2.256, 5.125], [9.933, 4.991, 6.939], [9.943, 3.61, 4.684], [3.479, 8.405, 9.267], [5.45, 4.009, 8.328], [6.876, 4.943, 6.303], [8.684, 7.992, 2.763], [3.619, 6.345, 4.358], [6.593, 6.447, 3.506], [0.176, 6.135, 1.693], [4.388, 8.315, 1.638], [2.459, 5.421, 0.711], [7.958, 6.803, 9.676], [2.093, 1.752, 0.664], [4.593, 1.386, 9.612], [10.188, 0.759, 2.606], [0.834, 8.713, 1.683], [9.692, 1.875, 0.112], [4.919, 6.346, 0.085], [7.124, 1.571, 1.931], [0.233, 4.408, 9.95], [8.286, 2.471, 7.799], [0.885, 0.209, 5.32], [1.079, 0.109, 8.914], [6.102, 1.23, 7.275]], "Sc": [[7.919, 4.269, 4.552], [0.291, 6.766, 5.8], [4.278, 2.147, 7.726], [3.882, 4.612, 9.672], [1.741, 8.452, 8.336], [0.086, 0.015, 0.463], [1.405, 9.703, 3.554], [1.036, 2.245, 9.045]], "Si": [[7.549, 8.303, 9.438], [0.961, 5.795, 0.229], [0.574, 3.995, 5.997], [7.523, 1.653, 6.639], [7.118, 3.205, 1.945], [5.389, 4.603, 6.802], [0.061, 7.54, 2.474], [4.657, 7.944, 0.013], [3.061, 6.156, 5.83], [7.879, 7.203, 3.996], [3.727, 1.855, 0.691], [1.82, 1.477, 5.61], [8.363, 8.899, 6.603], [4.523, 9.601, 2.626]]}}, "run_times": ["a learned potential's quench at 7 K/ps in LAMMPS, 4 melts to a run, 4 runs (399 to 401 atoms): 2,380 to 3,888 s each on 4 vCPUs (AMD EPYC).", "a learned potential's quench of 6 small cells in LAMMPS (80 atoms): 164 s on 4 vCPUs (AMD EPYC).", "r²SCAN relaxation, 6 runs (77 to 80 atoms): 42 to 120 s each on 16 vCPUs (Intel Xeon).", "r²SCAN single point, 6 runs (77 to 80 atoms): 8 to 13 s each on 16 vCPUs (Intel Xeon).", "HSE06 single point, 6 runs (77 to 80 atoms): 25 to 38 s each on 16 vCPUs (Intel Xeon)."]}